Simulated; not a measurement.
{"series": "Adsorption of compounds of Ru on bare amorphous InGaZnO₄", "what_changes": "the ligands", "about": "These values are gathered from the members' own records, and the series may have further members that aren't given here. A pair of members is compared in the methods that have both. The methods disagree on it if two put it in opposite orders, each by more than any stated margin, and it's otherwise too close to tell if one is within that margin. Signs are counted likewise. A percentage is null where the mean size is within the margin. Agreement between methods doesn't show that they're right.", "quantities": [{"quantity": "adsorption energy, in eV", "methods_and_checks": ["Plane-wave PAW DFT, with one adsorbate in a periodic slab's cell. A learned potential proposed the poses, r²SCAN+rVV10 relaxed the best, and the other functionals took its lowest structure, which they relaxed again on metals and left as it was elsewhere, so another form may be lower in them. Each value is for the lowest structure found in which the adsorbate stays whole, counted from the clean slab and the free adsorbate, and is negative for binding. A member that reacted in every start, or in effect in its lowest structure, is missing. Reactions weren't searched for and no barrier was calculated, so a member with no remark on a lower product may be only metastable too. Members can also differ in their cell, as each one's coverage shows, and unlike surfaces in their slab's thickness and in how fully they're ended."], "members": [{"member": "RuO4", "note": "0.9 per nm²; Ru bonded to the surface's O at 2.09 Å; its class is unchecked against measurements", "r²SCAN+rVV10": -1.3, "rev-vdW-DF2": -0.79, "RPBE-D3": -0.33, "HSE06-D3": -0.77, "ωB97M-V": -0.8}, {"member": "RuCp2", "note": "0.9 per nm²; Ru bonded to the surface's In at 2.82 Å, with 1 In–O bond of the slab opened; its class is unchecked against measurements", "r²SCAN+rVV10": -1.81, "rev-vdW-DF2": -1.53, "RPBE-D3": -1.67, "HSE06-D3": -1.77, "ωB97M-V": -1.78}, {"member": "Ru(EtCp)2", "note": "0.9 per nm²; Ru bonded to the surface's Zn at 2.52 Å, with 1 Zn–O bond of the slab opened; its class is unchecked against measurements", "r²SCAN+rVV10": -1.76, "rev-vdW-DF2": -1.5, "RPBE-D3": -1.65, "HSE06-D3": -1.83, "ωB97M-V": -1.75}], "agreement": {"margin": 0.05, "all methods": {"on_each_member's_sign": {"agree": 3, "disagree": 0}, "on_each_pair's_order": {"agree": 2, "disagree": 0, "too_close_to_tell": 1}}, "rev-vdW-DF2 against r²SCAN+rVV10": {"on_each_member's_sign": {"agree": 3, "disagree": 0}, "on_each_pair's_order": {"agree": 2, "disagree": 0, "too_close_to_tell": 1}, "mean_difference": 0.35, "mean_absolute_difference_as_percent_of_the_mean_size": 21.6, "mean_absolute_difference_in_changes_between_members_as_percent_of_their_mean_size": 49.0}, "RPBE-D3 against r²SCAN+rVV10": {"on_each_member's_sign": {"agree": 3, "disagree": 0}, "on_each_pair's_order": {"agree": 2, "disagree": 0, "too_close_to_tell": 1}, "mean_difference": 0.407, "mean_absolute_difference_as_percent_of_the_mean_size": 25.1, "mean_absolute_difference_in_changes_between_members_as_percent_of_their_mean_size": 168.6}, "HSE06-D3 against r²SCAN+rVV10": {"on_each_member's_sign": {"agree": 3, "disagree": 0}, "on_each_pair's_order": {"agree": 2, "disagree": 0, "too_close_to_tell": 1}, "mean_difference": 0.167, "mean_absolute_difference_as_percent_of_the_mean_size": 13.1, "mean_absolute_difference_in_changes_between_members_as_percent_of_their_mean_size": 117.6}, "ωB97M-V against r²SCAN+rVV10": {"on_each_member's_sign": {"agree": 3, "disagree": 0}, "on_each_pair's_order": {"agree": 2, "disagree": 0, "too_close_to_tell": 1}, "mean_difference": 0.18, "mean_absolute_difference_as_percent_of_the_mean_size": 11.1, "mean_absolute_difference_in_changes_between_members_as_percent_of_their_mean_size": 96.1}}}]}